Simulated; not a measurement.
{"formula": "Mg3Nb2O8", "space_group": "Cmce", "property": "phonon spectrum", "method": {"name": "harmonic phonons by finite displacements in r²SCAN", "program": "The DFT code for the forces and phonopy 4.13 for the interpolation, with our own scripts for the force constants and sums", "known_error": "In our tests of r²SCAN on insulators without moments, the highest optical frequency at Γ, without any longitudinal shift, was typically 1.3% from the measured one (91 crystals) and the entropy at 298 K 1.2% (62), with nine in ten within about 6 and 4%, but one soft polar mode was 30% too low."}, "notes": ["The force constants are from frozen waves at 6 distinct wavevectors, on a superlattice that is at least 12 Å across.", "The LO–TO splitting is from Born charges and ε∞ found by perturbation theory with r²SCAN.", "The optical frequencies at Γ are without the shift of the longitudinal modes.", "The sums over the modes are given whether or not the crystal survives to each temperature, and leave out anharmonicity and thermal expansion.", "An instability between the calculated wavevectors could be missed, as could a weak one to a uniform strain.", "The Debye temperature is that of a Debye spectrum with the same mean frequency, and can lie far from the usual one, which rests on the sound waves.", "The dispersion's lines are in the reciprocal axes of the conventional cell, and run from Γ up to the wave that doubles the primitive cell. A point with * is interpolated, which is least sure for the lowest branches, and can make a real mode imaginary. At ζ = 0 the longitudinal modes have their shift for that direction.", "Wavevectors q are in the reciprocal axes of the conventional cell. After ≡ comes the shortest equivalent one.", "The remaining notes are on the crystal's structure and ground state.", "In a wide-gap oxide of Ti, V, Nb, Ta, Mo or W, the gap in r²SCAN is typically 0 to 15% below the measured edge of absorption, by our tests."], "structure": {"cell": {"a": 6.124, "b": 11.861, "c": 8.574}, "sites": [["Mg", "4a", 0, 0, 0], ["Mg", "8e", 0.25, 0.1305, 0.25], ["Nb", "8f", 0, 0.1246, 0.6176], ["O", "8f", 0, 0.0012, 0.2423], ["O", "8f", 0, 0.2434, 0.2322], ["O", "16g", 0.2418, 0.1162, 0.4917]], "relaxed_in": "r²SCAN", "starting_structure": "a guess, made by putting other elements into another crystal's structure, and relaxing or resizing it with learned potentials"}, "values": {"has_imaginary_modes": false, "highest_frequency_cm-1": 891, "optical_frequencies_at_gamma_cm-1": [104, 118, 127, 137, 160, 163, 169, 169, 176, 176, 179, 194, 208, 210, 216, 223, 226, 232, 246, 246, 251, 259, 263, 278, 279, 286, 289, 305, 309, 311, 312, 312, 315, 319, 332, 348, 351, 358, 362, 371, 372, 374, 378, 396, 402, 408, 408, 409, 411, 415, 416, 417, 437, 441, 450, 453, 453, 457, 467, 650, 651, 666, 712, 737, 749, 751, 753, 765, 770, 798, 826, 851, 854, 863, 872], "highest_longitudinal_frequency_at_gamma_cm-1": 891, "frequencies_at_zone_boundary_cm-1": {"q = (0, 0, 1/2)": [70, 70, 83, 83, 116, 116, 117, 117, 164, 164, 171, 171, 178, 178, 197, 197, 200, 200, 237, 237, 242, 242, 254, 254, 258, 258, 284, 284, 292, 292, 296, 296, 319, 319, 328, 328, 341, 341, 349, 349, 356, 356, 362, 362, 381, 381, 386, 386, 410, 410, 412, 412, 430, 430, 439, 439, 445, 445, 456, 456, 460, 460, 663, 663, 718, 718, 743, 743, 759, 759, 771, 771, 821, 821, 862, 862, 882, 882], "q = (1, 0, 0) ≡ (0, 1, 0)": [79, 83, 87, 124, 126, 135, 135, 140, 140, 147, 156, 169, 173, 173, 193, 200, 210, 221, 227, 233, 239, 253, 254, 260, 260, 267, 267, 283, 286, 287, 291, 293, 307, 315, 318, 324, 325, 337, 341, 359, 368, 370, 374, 375, 383, 384, 393, 398, 399, 409, 413, 416, 425, 435, 437, 439, 453, 454, 467, 476, 479, 488, 640, 642, 663, 717, 730, 739, 757, 761, 776, 787, 801, 855, 855, 865, 875, 878], "q = (1, 0, 1/2) ≡ (0, 1, 1/2)": [102, 102, 103, 103, 109, 109, 127, 127, 137, 137, 175, 175, 191, 191, 205, 205, 208, 208, 237, 237, 244, 244, 250, 250, 264, 264, 276, 276, 283, 283, 294, 294, 302, 302, 325, 325, 334, 334, 348, 348, 356, 356, 371, 371, 385, 385, 399, 399, 404, 404, 408, 408, 427, 427, 438, 438, 457, 457, 467, 467, 515, 515, 650, 650, 686, 686, 734, 734, 743, 743, 769, 769, 835, 835, 865, 865, 879, 879], "q = (1/2, 1/2, 1/2)": [105, 105, 118, 118, 127, 127, 127, 127, 157, 157, 168, 168, 174, 174, 201, 201, 228, 228, 241, 241, 247, 247, 266, 266, 271, 271, 296, 296, 297, 297, 309, 309, 317, 317, 329, 329, 331, 331, 343, 343, 346, 346, 352, 352, 372, 372, 376, 376, 402, 402, 411, 411, 427, 427, 435, 435, 441, 441, 453, 453, 492, 492, 655, 655, 659, 659, 753, 753, 756, 756, 810, 810, 842, 842, 856, 856, 863, 863], "q = (1/2, 1/2, 0)": [110, 110, 118, 118, 123, 123, 138, 138, 154, 154, 163, 163, 176, 176, 202, 202, 230, 230, 238, 238, 251, 251, 262, 262, 273, 273, 282, 282, 295, 295, 307, 307, 318, 318, 330, 330, 332, 332, 340, 340, 355, 355, 368, 368, 379, 379, 383, 383, 398, 398, 413, 413, 423, 423, 433, 433, 436, 436, 460, 460, 469, 469, 651, 651, 669, 669, 734, 734, 772, 772, 810, 810, 846, 846, 851, 851, 864, 864]}, "dispersion_cm-1": {"(ζ, 0, 0)": {"ζ = 0": [0, 0, 0, 104, 118, 127, 137, 160, 163, 169, 169, 176, 176, 179, 197, 208, 210, 216, 223, 226, 232, 246, 246, 251, 259, 263, 278, 286, 286, 289, 305, 309, 311, 312, 312, 319, 321, 332, 348, 351, 362, 371, 372, 374, 378, 379, 400, 402, 408, 408, 409, 415, 416, 417, 437, 441, 450, 453, 453, 457, 467, 482, 650, 651, 666, 712, 737, 749, 751, 765, 770, 798, 826, 851, 854, 863, 872, 877], "ζ = 1/2*": [88, 112, 117, 123, 128, 131, 132, 141, 147, 155, 158, 168, 177, 184, 196, 206, 226, 228, 236, 243, 245, 254, 256, 266, 266, 279, 281, 289, 295, 298, 301, 308, 314, 318, 326, 329, 331, 336, 342, 343, 347, 363, 368, 373, 376, 378, 378, 382, 395, 398, 414, 417, 421, 426, 429, 430, 435, 440, 454, 459, 467, 487, 654, 654, 658, 669, 726, 743, 761, 782, 799, 821, 842, 847, 850, 852, 863, 867], "ζ = 1": [79, 83, 87, 124, 126, 135, 135, 140, 140, 147, 156, 169, 173, 173, 193, 200, 210, 221, 227, 233, 239, 253, 254, 260, 260, 267, 267, 283, 286, 287, 291, 293, 307, 315, 318, 324, 325, 337, 341, 359, 368, 370, 374, 375, 383, 384, 393, 398, 399, 409, 413, 416, 425, 435, 437, 439, 453, 454, 467, 476, 479, 488, 640, 642, 663, 717, 730, 739, 757, 761, 776, 787, 801, 855, 855, 865, 875, 878]}, "(0, ζ, 0)": {"ζ = 0": [0, 0, 0, 104, 118, 127, 137, 161, 163, 169, 169, 176, 176, 179, 194, 208, 213, 216, 223, 226, 232, 246, 246, 251, 259, 263, 278, 279, 286, 289, 309, 311, 311, 312, 312, 315, 319, 335, 348, 351, 358, 371, 372, 374, 378, 396, 402, 408, 408, 409, 411, 413, 416, 417, 437, 438, 450, 453, 453, 457, 466, 467, 650, 651, 712, 737, 749, 751, 753, 765, 765, 770, 798, 851, 854, 863, 869, 880], "ζ = 1/2*": [47, 50, 93, 99, 125, 130, 137, 143, 153, 159, 169, 171, 178, 184, 186, 201, 204, 217, 225, 236, 240, 250, 252, 252, 256, 258, 271, 281, 288, 291, 304, 305, 307, 311, 314, 318, 320, 334, 349, 352, 365, 371, 372, 374, 381, 394, 400, 401, 410, 410, 412, 415, 418, 426, 439, 441, 441, 452, 460, 461, 474, 482, 646, 646, 691, 730, 733, 743, 757, 758, 771, 780, 802, 853, 854, 864, 871, 880], "ζ = 1": [79, 83, 87, 124, 126, 135, 135, 140, 140, 147, 156, 169, 173, 173, 193, 200, 210, 221, 227, 233, 239, 253, 254, 260, 260, 267, 267, 283, 286, 287, 291, 293, 307, 315, 318, 324, 325, 337, 341, 359, 368, 370, 374, 375, 383, 384, 393, 398, 399, 409, 413, 416, 425, 435, 437, 439, 453, 454, 467, 476, 479, 488, 640, 642, 663, 717, 730, 739, 757, 761, 776, 787, 801, 855, 855, 865, 875, 878]}, "(0, 0, ζ)": {"ζ = 0": [0, 0, 0, 104, 118, 127, 137, 160, 163, 169, 169, 176, 176, 179, 194, 208, 210, 216, 223, 226, 232, 246, 246, 251, 259, 263, 279, 284, 286, 289, 305, 310, 311, 312, 312, 315, 319, 332, 348, 351, 358, 362, 371, 373, 374, 396, 402, 408, 408, 409, 411, 415, 416, 417, 437, 441, 450, 451, 453, 453, 462, 467, 650, 666, 712, 725, 737, 749, 751, 753, 765, 798, 820, 826, 854, 863, 872, 891], "ζ = 1/4*": [36, 43, 63, 102, 107, 120, 124, 150, 166, 167, 171, 173, 175, 187, 188, 197, 204, 208, 233, 237, 240, 242, 247, 259, 262, 262, 267, 283, 287, 287, 303, 305, 313, 322, 322, 325, 325, 333, 351, 355, 355, 358, 362, 368, 381, 387, 392, 403, 405, 409, 410, 412, 422, 428, 436, 444, 447, 450, 452, 455, 460, 465, 656, 666, 714, 723, 739, 748, 754, 756, 763, 789, 820, 823, 857, 863, 875, 888], "ζ = 1/2": [70, 70, 83, 83, 116, 116, 117, 117, 164, 164, 171, 171, 178, 178, 197, 197, 200, 200, 237, 237, 242, 242, 254, 254, 258, 258, 284, 284, 292, 292, 296, 296, 319, 319, 328, 328, 341, 341, 349, 349, 356, 356, 362, 362, 381, 381, 386, 386, 410, 410, 412, 412, 430, 430, 439, 439, 445, 445, 456, 456, 460, 460, 663, 663, 718, 718, 743, 743, 759, 759, 771, 771, 821, 821, 862, 862, 882, 882]}}, "density_of_states": {"bin_width_cm-1": 50, "percent_of_modes": [0, 2, 8, 9, 8, 11, 12, 12, 12, 5, 0, 0, 1, 4, 3, 4, 3, 5]}, "mean_frequency_cm-1": 393, "mean_frequency_by_element_cm-1": {"Mg": 317, "Nb": 275, "O": 451}, "debye_temperature_of_the_mean_frequency_K": 753, "widest_gap_cm-1": 122, "branch_groups": [{"branches": 62, "range_cm-1": [0, 518], "kinetic_energy_percent": {"O": 56, "Mg": 29, "Nb": 16}}, {"branches": 16, "range_cm-1": [640, 891], "kinetic_energy_percent": {"O": 85, "Nb": 14}}], "zero_point_energy_meV_per_atom": 73.0, "vibrational_free_energy_meV_per_atom": {"50 K": 73, "100 K": 72, "200 K": 65, "298 K": 51, "600 K": -28, "1000 K": -186}, "vibrational_entropy_J_per_K_mol_atoms": {"50 K": 0.7, "100 K": 3.3, "200 K": 10.5, "298 K": 17.1, "600 K": 31.7, "1000 K": 43.7}, "isochoric_heat_capacity_J_per_K_mol_atoms": {"50 K": 1.8, "100 K": 6.6, "200 K": 14.3, "298 K": 18.4, "600 K": 22.8, "1000 K": 24.1}, "isochoric_specific_heat_at_298_K_J_per_g_K": 0.617, "mean_on_site_force_constant_N_per_m": {"Mg": 159, "Nb": 727, "O": 240}, "rms_displacement_along_one_axis_at_298_K_Å": {"Mg": 0.076, "Nb": 0.064, "O": 0.083}, "rms_displacement_along_one_axis_at_0_K_Å": {"Mg": 0.05, "Nb": 0.033, "O": 0.056}, "rms_displacement_by_axis_at_298_K_Å": {"Mg": {"a": 0.073, "b": 0.081, "c": 0.075}, "Nb": {"a": 0.068, "b": 0.063, "c": 0.062}, "O": {"a": 0.082, "b": 0.084, "c": 0.081}}}, "ground_state": {"method": "r²SCAN", "program": "dft", "energy_above_hull_meV_per_atom": 46, "magnetic_order": "none"}, "notes_on_the_results": {"notes": ["The zone's boundary is listed only where a wave doubles the cell. The softest mode there has 51% of its kinetic energy on Nb, 30% on O and 19% on Mg, and moves the atoms mostly along b."]}, "run_times": {"this_property": ["r²SCAN single point (26 atoms, 48 k-points): 20 s on 4 vCPUs (AMD EPYC).", "r²SCAN single point, 104 runs: from 10 s (26 atoms, 48 k-points) to 37 s (52 atoms, 24 k-points) on 16 vCPUs (AMD EPYC), summing to 42 min.", "r²SCAN DFPT permittivity and Born charges with their ground state (26 atoms, 45 k-points, further k-points of its own for the field's response): 17 s on 16 vCPUs (AMD EPYC).", "phonopy, phonon spectrum and thermal properties from given force constants (26 atoms): 7 s on 4 vCPUs (AMD EPYC).", "phonopy, phonon density of states from given force constants (26 atoms): 4 s on 4 vCPUs (AMD EPYC).", "phonopy, phonon dispersion from given force constants (26 atoms): 2 s on 4 vCPUs (AMD EPYC).", "Together these used 11 vCPU-hours."]}}